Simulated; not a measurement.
{"formula": "Cr3MnPt12", "space_group": "P4/mmm", "property": "orbital make-up of the electronic states", "method": {"name": "r²SCAN, with Löwdin's projections of the states", "program": "our DFT code", "known_error": "In our tests on 61 crystals, our DFT code and VASP agreed within 0.05 eV on a centre and 1 point on a share nine times in ten, but another choice of orbitals often changes a share by 10 to 60% of itself, and typically moves a centre by 0.1 eV, or by 0.3 for an early metal's d and 0.7 for a metal's p."}, "notes": ["Our DFT code projects the states on free atoms' orbitals, made orthogonal by Löwdin's method, and our own script averages over energy, so counts and shares are approximate.", "A shell's centre is the mean energy of the middle 80% of its filled states, over all its element's atoms, and its marks are the means around their 10% and 90% points. Its count includes its share of the bonds, so a formally empty shell has one too.", "Energies are from the Fermi level, and states are counted down to −12 eV, or −17 for Cr 3d. A shell may have gaps between its marks, so its centre is a mean and needn't be a level. Weight in a distant band can pull a mark far out, and the centre too.", "Densities of states are of both spins, and are converged to about 5%, except beside narrow peaks and in dips. Those at the Fermi level are averaged over about 0.1 eV, so beside a steep edge they take in its tail.", "The rest of the states lies in shells that aren't named, such as most elements' outer s, or in no orbital, as between the atoms. Most metals' empty p shells aren't projected on, so their neighbours' counts and shares take in part of that weight.", "These states are calculated without spin–orbit coupling, which would split Pt 5d.", "The remaining notes are on the crystal's structure and ground state.", "A non-collinear magnetic order, of which none was calculated, may be lower.", "r²SCAN can give a metal moments that are too large, or that the real one lacks, and can choose the wrong order."], "caution": "The crystal's structure or ground state is in some doubt; see the notes after the results.", "values": {"filled_shells": {"Cr 3d": {"electrons_per_atom": 4.9, "centre_eV": -2.08, "lower_mark_eV": -5.3, "upper_mark_eV": -0.3}, "Mn 3d": {"electrons_per_atom": 5.5, "centre_eV": -2.94, "lower_mark_eV": -5.3, "upper_mark_eV": -1.1}, "Pt 5d": {"electrons_per_atom": 9.0, "centre_eV": -3.63, "lower_mark_eV": -6.0, "upper_mark_eV": -1.0}}, "states_at_the_fermi_level_per_eV_per_atom": 1.06, "mean_states_per_eV_per_atom_in_ranges_from_the_fermi_level": {"−1.5 to 0 eV": 1.05, "−0.3 to 0 eV": 1.07, "0 to 0.3 eV": 0.95, "0 to 1.5 eV": 0.47}, "shares_at_the_fermi_level_percent": {"Pt 5d": 69, "Cr 3d": 24, "Mn 3d": 1, "the rest": 6}, "states_at_the_fermi_level_per_eV_per_atom_of_its_element": {"Cr 3d": 1.36, "Mn 3d": 0.18, "Pt 5d": 0.98}}, "structure": {"cell": {"a": 3.906, "c": 15.587}, "sites": [["Cr", "1a", 0, 0, 0], ["Cr", "2g", 0, 0, 0.2494], ["Mn", "1b", 0, 0, 0.5], ["Pt", "1c", 0.5, 0.5, 0], ["Pt", "1d", 0.5, 0.5, 0.5], ["Pt", "2h", 0.5, 0.5, 0.2495], ["Pt", "4i", 0, 0.5, 0.1249], ["Pt", "4i", 0, 0.5, 0.374]], "relaxed_in": "r²SCAN", "starting_structure": "a guess, made by putting other elements into another crystal's structure, and relaxing or resizing it with learned potentials"}, "ground_state": {"method": "r²SCAN", "program": "our DFT code", "energy_above_hull_meV_per_atom": 0, "magnetic_order": "antiferromagnetic"}, "notes_on_the_results": {"notes": ["Within 1.5 eV of the Fermi level the density of states, per eV and atom and averaged over about 0.1 eV, is highest (1.19) at the lower end of that range. Within 1.5 eV of the Fermi level it is lowest (0.16) at the upper end of that range.", "The remaining notes are on the crystal's structure and ground state.", "In its magnetic order, a distortion strains the crystal by up to 0.3% and shifts atoms by up to 0.04 Å, which is averaged out in the structure that is given."]}, "run_times": {"this_property": ["Our DFT code, r²SCAN single point with density of states (64 atoms, 81 k-points, 425-point k-mesh for the density of states, spin-polarised): 16 min on 16 vCPUs (AMD EPYC)."]}}